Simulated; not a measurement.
{"title": "O dissolved in TaC, between its sites and at its vacancies", "series": ["Light impurities in TaC, at C vacancies", "Light impurities in TaC, at Ta vacancies", "Light impurities in TaC, between the sites", "O in conducting carbides, at vacancies", "O in conducting carbides, between the sites"], "method": "Plane-wave PAW DFT in VASP 6.6.1, in a neutral periodic cell of the ideal crystal, of fixed size, with no spin–orbit coupling. The supercells have no spin, though PBEsol tested the guest's main structures for a moment. The learned potentials PET-OMat-S 1.0 and PET-MAD-S 1.6 proposed structures and shaped the optimiser's steps, and give none of the values. r²SCAN relaxed them with quicker settings: a coarse 2×2×2 k-mesh, a smearing of 0.2 eV, a cutoff of 400 eV, and softer PAW datasets, some with fewer semicore shells. Those also gave the guest's force constants, by central differences with the host held still. Its final energies are single points at 500 eV, with the recommended or harder datasets, on a 5×5×5 mesh in the coarse mesh's density (Harris's energy), extrapolated from a smearing of 0.1 eV to none. For those each structure was given any symmetry that it had within 0.1 Å, and stretched to those datasets' lattice, which was relaxed at 800 eV. r²SCAN+rVV10, PBEsol and RPBE gave single points at those structures on the coarse mesh, stretched to each one's own lattice (for r²SCAN+rVV10 only to first order, by the pressure), and take r²SCAN's correction for the mesh and its force constants. Each relaxed its own gases and elements.", "search": "Each potential relaxed the guest from starts all over the crystal and within 2.8 Å of each vacancy, and shook the lowest forms. Forms with a neighbour of another element in the vacancy, and the guest at that neighbour's site, were also sought. r²SCAN screened the unlike low ones by single points, and relaxed the likeliest. A lower form can be missed, and the guest meets no other defect or guest. Twenty random cases were searched again, harder and from another seed but with the same potentials. They gave no lower interstitial, and one trap that was 0.04 eV lower. ", "definitions": "A solution energy is that of putting one guest atom in the crystal, in the lowest form found, and is positive where that costs energy. It's static unless it has the zero-point energies, of the guest and the gas alone. At a vacancy the guest may take the empty site or lie beside it, and the removed atom joins its own pure element (diamond; body-centred cubic Ta), so those energies are lower in a crystal that is poor in that element, and the sites are not for one equilibrium. A binding energy is that gained when an interstitial guest meets a vacancy that is already there. A solubility is the guests per host atom in equilibrium with 1 bar of each named gas, for an ideal gas and guests that don't meet. Above about −2 it only says how far the guest's activity must fall for the solution to be dilute, and any compound that the guest forms with the host would cap it. Values at a temperature count the guest's own harmonic vibrations and its equivalent places, but not the host's vibrations, expansion, melting or changes of phase, which can be worth a decade or two. A relaxation volume is the defect's swelling of the crystal at a fixed shape: the rise in the cell's pressure times its volume, over the bulk modulus for an even scaling of the perfect crystal. A free crystal's can differ much where the crystal is anisotropic or its atoms shift under pressure, and a small one even in sign. The strain energy is roughly what the even swelling would release, and hasn't been taken off.", "known_errors": "We found no sound measurement for this sort of guest and host, so these values are unchecked. In tests, a still finer mesh moved solution and binding energies by up to 0.07 eV (6%) in eight cases, harder datasets at 600 eV by up to 0.04 eV (1%) in six, and a self-consistent density moved five solution energies by up to 0.03 eV (1%). Seventeen metals' vacancies were within 3% of a second program's. The fine mesh's own correction can be 0.6 eV (20 to 60%), so the other methods, which borrow it, aren't wholly independent. The cell's size wasn't tested. Relaxation volumes come from the coarse mesh, and were up to 12% off for five interstitials, and probably about 20% for copper's vacancy, though one doubtful test gave 50%.", "host": {"name": "TaC", "structure": "rock salt", "space_group": "Fm-3m (225)", "r²SCAN lattice constants, Å": [4.467, 4.467, 4.467], "r²SCAN bulk modulus, under a uniform stretch with no relaxation, GPa": 339, "supercell": "128 sites, about 13 Å or more from their images", "formation energy, eV per atom": {"r²SCAN": -0.72, "r²SCAN+rVV10": -0.72, "PBEsol": -0.67, "RPBE": -0.64}, "r²SCAN mean Bader charges, e": {"Ta": 1.94, "C": -1.94}}, "forms": {"as an interstitial": {"solution energy, eV": {"from O₂ gas": {"static": {"r²SCAN": 1.99, "r²SCAN+rVV10": 1.92, "PBEsol": 2.14, "RPBE": 2.5}, "with zero-point energies": {"r²SCAN": 2.06, "r²SCAN+rVV10": 1.99, "PBEsol": 2.21, "RPBE": 2.57}}, "from H₂O, leaving H₂": {"static": {"r²SCAN": 4.48, "r²SCAN+rVV10": 4.4, "PBEsol": 4.78, "RPBE": 4.87}, "with zero-point energies": {"r²SCAN": 4.29, "r²SCAN+rVV10": 4.22, "PBEsol": 4.6, "RPBE": 4.69}}}, "agreement": "r²SCAN, r²SCAN+rVV10, PBEsol and RPBE put the static solution energy from O₂ gas from 1.92 to 2.50 eV, a spread of 29% of r²SCAN's value.", "log₁₀ of the solubility in this form": {"under O₂": {"100 °C": {"r²SCAN": -31.9, "r²SCAN+rVV10": -30.9, "PBEsol": -33.9, "RPBE": -38.8}, "400 °C": {"r²SCAN": -19.6, "r²SCAN+rVV10": -19.1, "PBEsol": -20.8, "RPBE": -23.5}, "800 °C": {"r²SCAN": -13.9, "r²SCAN+rVV10": -13.6, "PBEsol": -14.6, "RPBE": -16.4}}, "under H₂O and H₂": {"100 °C": {"r²SCAN": -60.1, "r²SCAN+rVV10": -59.1, "PBEsol": -64.2, "RPBE": -65.5}, "400 °C": {"r²SCAN": -34.2, "r²SCAN+rVV10": -33.6, "PBEsol": -36.4, "RPBE": -37.2}, "800 °C": {"r²SCAN": -22.0, "r²SCAN+rVV10": -21.6, "PBEsol": -23.4, "RPBE": -23.9}}}, "r²SCAN's lowest form": {"form": "The guest lies 0.94 Å from the nearest site, which is one of C.", "guest's nearest atoms' distances, Å": {"C": [1.37]}, "guest's Bader charge, e": -1.31, "guest's Bader volume, Å³": 7.8, "quanta of the guest's vibrations, meV": [70, 70, 99], "relaxation volume, Å³": 10.7, "strain energy of the fixed cell, eV": 0.08, "atoms around the guest (x y z from it, Å)": "C -0.79 -0.79 -0.79; Ta -0.57 -0.57 1.91; Ta -0.57 1.91 -0.57; Ta 1.91 -0.57 -0.57; C -0.53 1.74 1.74; C 1.74 -0.53 1.74; C 1.74 1.74 -0.53; Ta 1.70 1.70 1.70; Ta -2.90 -0.59 -0.59; Ta -0.59 -2.90 -0.59; Ta -0.59 -0.59 -2.90; C 1.68 -2.76 -0.54; C -2.76 1.68 -0.54; C 1.68 -0.54 -2.76; C -0.54 1.68 -2.76; C -2.76 -0.54 1.68; C -0.54 -2.76 1.68"}}, "at the C vacancy": {"lone vacancy's formation energy, eV": {"r²SCAN": 0.55, "r²SCAN+rVV10": 0.61, "PBEsol": 0.39, "RPBE": 0.38}, "solution energy, with the making of the vacancy, eV": {"from O₂ gas": {"static": {"r²SCAN": -2.46, "r²SCAN+rVV10": -2.54, "PBEsol": -2.33, "RPBE": -1.82}, "with zero-point energies": {"r²SCAN": -2.46, "r²SCAN+rVV10": -2.53, "PBEsol": -2.32, "RPBE": -1.81}}, "from H₂O, leaving H₂": {"static": {"r²SCAN": 0.03, "r²SCAN+rVV10": -0.05, "PBEsol": 0.31, "RPBE": 0.55}, "with zero-point energies": {"r²SCAN": -0.22, "r²SCAN+rVV10": -0.3, "PBEsol": 0.06, "RPBE": 0.31}}}, "binding energy, eV": {"static": {"r²SCAN": 5.0, "r²SCAN+rVV10": 5.06, "PBEsol": 4.86, "RPBE": 4.69}, "with zero-point energies": {"r²SCAN": 5.06, "r²SCAN+rVV10": 5.13, "PBEsol": 4.93, "RPBE": 4.76}}, "agreement": "r²SCAN, r²SCAN+rVV10, PBEsol and RPBE put the static binding energy from 4.69 to 5.06 eV, a spread of 7% of r²SCAN's value.", "log₁₀ of the vacancies per host atom that would trap half of the guests": {"100 °C": {"r²SCAN": -68.2, "r²SCAN+rVV10": -69.1, "PBEsol": -66.3, "RPBE": -64.1}, "400 °C": {"r²SCAN": -37.9, "r²SCAN+rVV10": -38.4, "PBEsol": -36.9, "RPBE": -35.7}, "800 °C": {"r²SCAN": -23.9, "r²SCAN+rVV10": -24.3, "PBEsol": -23.3, "RPBE": -22.5}}, "in r²SCAN": {"form": "The guest is on a site of C, 0.0 Å from its centre.", "guest's nearest atoms' distances, Å": {"Ta": [2.38, 2.38, 2.38, 2.38, 2.38, 2.38]}, "guest's Bader charge, e": -1.43, "guest's Bader volume, Å³": 11.0, "quanta of the guest's vibrations, meV": [35, 35, 35], "relaxation volume, Å³": 1.1, "strain energy of the fixed cell, eV": 0.0, "atoms around the guest (x y z from it, Å)": "Ta -2.38 0.00 0.00; Ta 0.00 -2.38 0.00; Ta 0.00 0.00 2.38; Ta 0.00 0.00 -2.38; Ta 0.00 2.38 0.00; Ta 2.38 0.00 0.00; C 0.00 2.22 2.22; C 0.00 -2.22 -2.22; C 2.22 0.00 2.22; C 2.22 -2.22 0.00; C -2.22 0.00 -2.22; C -2.22 2.22 0.00; C 2.22 2.22 0.00; C 2.22 0.00 -2.22; C 0.00 2.22 -2.22; C -2.22 -2.22 0.00; C -2.22 0.00 2.22; C 0.00 -2.22 2.22"}}, "at the Ta vacancy": {"lone vacancy's formation energy, eV": {"r²SCAN": 3.35, "r²SCAN+rVV10": 3.57, "PBEsol": 4.13, "RPBE": 3.33}, "solution energy, with the making of the vacancy, eV": {"from O₂ gas": {"static": {"r²SCAN": 2.54, "r²SCAN+rVV10": 2.57, "PBEsol": 2.69, "RPBE": 2.81}, "with zero-point energies": {"r²SCAN": 2.55, "r²SCAN+rVV10": 2.58, "PBEsol": 2.7, "RPBE": 2.82}}, "from H₂O, leaving H₂": {"static": {"r²SCAN": 5.02, "r²SCAN+rVV10": 5.06, "PBEsol": 5.32, "RPBE": 5.17}, "with zero-point energies": {"r²SCAN": 4.78, "r²SCAN+rVV10": 4.82, "PBEsol": 5.09, "RPBE": 4.94}}}, "binding energy, eV": {"static": {"r²SCAN": 2.81, "r²SCAN+rVV10": 2.91, "PBEsol": 3.58, "RPBE": 3.03}, "with zero-point energies": {"r²SCAN": 2.86, "r²SCAN+rVV10": 2.97, "PBEsol": 3.64, "RPBE": 3.08}}, "agreement": "r²SCAN, r²SCAN+rVV10, PBEsol and RPBE put the static binding energy from 2.81 to 3.58 eV, a spread of 27% of r²SCAN's value.", "log₁₀ of the vacancies per host atom that would trap half of the guests": {"100 °C": {"r²SCAN": -39.7, "r²SCAN+rVV10": -41.2, "PBEsol": -50.2, "RPBE": -42.7}, "400 °C": {"r²SCAN": -22.7, "r²SCAN+rVV10": -23.5, "PBEsol": -28.5, "RPBE": -24.3}, "800 °C": {"r²SCAN": -14.8, "r²SCAN+rVV10": -15.3, "PBEsol": -18.4, "RPBE": -15.8}}, "in r²SCAN": {"form": "The guest is on a site of C, 0.17 Å from its centre. Site with no atom of its own within 0.7 Å: Ta (2.4 Å from the guest). An atom of C (3.1 Å from the guest) lies off the sites, or shares one.", "guest's nearest atoms' distances, Å": {"Ta": [2.2, 2.34, 2.34, 2.36, 2.36]}, "guest's Bader charge, e": -1.37, "guest's Bader volume, Å³": 11.3, "quanta of the guest's vibrations, meV": [38, 38, 50], "relaxation volume, Å³": -2.6, "strain energy of the fixed cell, eV": 0.01, "atoms around the guest (x y z from it, Å)": "Ta 2.20 0.00 0.00; Ta -0.24 -2.33 0.00; Ta -0.24 0.00 -2.33; Ta -0.22 0.01 2.35; Ta -0.22 2.35 0.01; C 2.05 -2.22 0.01; C 2.05 0.01 -2.22; C 2.04 0.01 2.23; C 2.04 2.23 0.01; C -2.40 1.84 0.02; C -2.40 0.02 1.84; C -2.96 0.56 0.56; C -0.17 -2.21 -2.21; C -0.17 2.23 -2.21; C -0.17 -2.21 2.23; C -0.17 2.24 2.24; C -2.39 0.00 -2.28; C -2.39 -2.28 0.00"}}}, "run_times": ["a perfect crystal, relaxed in r²SCAN in VASP, 4 runs (1 to 2 atoms): 60 to 200 s each on 32 vCPUs (AMD EPYC).", "a perfect crystal, relaxed in PBEsol in VASP, 3 runs (1 to 2 atoms): 45 to 65 s each on 32 vCPUs (AMD EPYC, Intel Xeon).", "a perfect crystal, relaxed in RPBE in VASP, 3 runs (1 to 2 atoms): 35 to 79 s each on 32 vCPUs (AMD EPYC, Intel Xeon).", "a perfect crystal, relaxed in r²SCAN+rVV10 in VASP, 3 runs (1 to 2 atoms): 43 to 73 s each on 32 vCPUs (AMD EPYC).", "a reference gas, relaxed in r²SCAN in VASP, with its vibrations, 3 runs (2 to 3 atoms): 197 to 478 s each on 16 vCPUs (AMD EPYC).", "a reference gas, relaxed in PBEsol in VASP, with its vibrations, 3 runs (2 to 3 atoms): 195 to 297 s each on 16 vCPUs (AMD EPYC, Intel Xeon).", "a reference gas, relaxed in RPBE in VASP, with its vibrations, 3 runs (2 to 3 atoms): 90 to 297 s each on 16 vCPUs (AMD EPYC, Intel Xeon).", "a reference gas, relaxed in r²SCAN+rVV10 in VASP, with its vibrations, 3 runs (2 to 3 atoms): 550 to 1,077 s each on 16 vCPUs (AMD EPYC).", "single points in r²SCAN and r²SCAN+rVV10 in VASP, with Bader charges by critic2, and r²SCAN's levels on the fine mesh, 7 runs (127 to 129 atoms): 2,503 to 12,675 s each on 32 vCPUs (AMD EPYC, Intel Xeon).", "a PBEsol single point in VASP, on the coarse mesh, 7 runs (127 to 129 atoms): 765 to 983 s each on 16 vCPUs (AMD EPYC, Intel Xeon).", "a RPBE single point in VASP, on the coarse mesh, 7 runs (127 to 129 atoms): 843 to 1,470 s each on 16 vCPUs (AMD EPYC, Intel Xeon).", "a search for forms and paths with the learned potential PET-OMat-S 1.0, which only proposes structures (129 atoms): 599 s on 8 vCPUs (AMD EPYC).", "a search for forms and paths with the learned potential PET-MAD-S 1.6, which only proposes structures (129 atoms): 5,961 s on 8 vCPUs (Intel Xeon).", "the choice of the next runs, with any further paths from the learned potential PET-OMat-S 1.0, 6 runs: 3 to 16 s each on 4 vCPUs (AMD EPYC, Intel Xeon).", "a r²SCAN single point in VASP, to screen a proposed structure, 48 runs (127 to 129 atoms): 521 to 1,888 s each on 16 vCPUs (AMD EPYC, Intel Xeon).", "a r²SCAN relaxation in VASP, with the guest's force constants, 5 runs (128 to 129 atoms): 2,587 to 4,013 s each on 32 vCPUs (AMD EPYC, Intel Xeon).", "a r²SCAN search for a saddle in VASP, with the guest's force constants and a descent to its ends, 2 runs (129 atoms): 2,402 to 4,108 s each on 32 vCPUs (AMD EPYC, Intel Xeon).", "a r²SCAN search for a saddle in VASP, from an elastic band, with the guest's force constants and a descent to its ends (129 atoms): 13,712 s on 32 vCPUs (AMD EPYC).", "PBEsol single points in VASP, with and without spin, 4 runs (128 to 129 atoms): 1,370 to 1,834 s each on 16 vCPUs (AMD EPYC, Intel Xeon).", "a search for single sites' forms with the learned potential PET-MAD-S 1.6, which only proposes structures, 2 runs (127 atoms): 612 to 637 s each on 4 vCPUs (AMD EPYC).", "a search for single sites' forms with the learned potential PET-OMat-S 1.0, which only proposes structures, 2 runs (127 atoms): 419 to 481 s each on 4 vCPUs (AMD EPYC).", "a r²SCAN relaxation in VASP, 2 runs (127 atoms): 1,530 to 2,041 s each on 32 vCPUs (AMD EPYC, Intel Xeon).", "a search for the guest's forms at a vacancy with the learned potential PET-OMat-S 1.0, which only proposes structures, 4 runs (128 atoms): 97 to 226 s each on 8 vCPUs (AMD EPYC, Intel Xeon).", "a search for the guest's forms at a vacancy with the learned potential PET-MAD-S 1.6, which only proposes structures, 2 runs (128 atoms): 153 to 158 s each on 8 vCPUs (AMD EPYC)."]}